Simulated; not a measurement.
{"formula": "Mn3Ni12Ag", "space_group": "P4/mmm", "property": "magnetocrystalline anisotropy and orbital moments", "method": {"name": "r²SCAN with spin–orbit coupling, in the projected form, by second variation, summed by tetrahedra", "program": "dft", "known_error": "On 20 ferromagnetic metals in our tests, given their measured structures and orders, it had the measured easy direction for 16 and the anisotropy constant within a factor of two for 10, but another order can reverse its sign. r²SCAN has no unique form for spins that can tilt. On 60 random magnets with small cells, in the DFT code but with smearing, older PAW data and coarser k-meshes, the spin–orbit part in its multicollinear form, which we trust less, differed from the projected form's by a median of 21%, and had the other sign for 6. In the projected form, second variation came within 10% of self-consistent runs for 56 of the 58 of those that had both."}, "notes": ["The anisotropy is for 0 K, and includes the dipolar energy. We haven't tested the orbital moments against measurements.", "An element's sites are numbered as they come in the structure.", "The remaining notes are on the crystal's structure and ground state.", "r²SCAN can give a metal moments that are too large, or that the real one lacks, and can choose the wrong order."], "caution": "Some of these results are doubtful; see the notes after them.", "structure": {"cell": {"a": 3.571, "c": 14.316}, "sites": [["Mn", "1a", 0, 0, 0], ["Mn", "2g", 0, 0, 0.2455], ["Ni", "1c", 0.5, 0.5, 0], ["Ni", "1d", 0.5, 0.5, 0.5], ["Ni", "2h", 0.5, 0.5, 0.2464], ["Ni", "4i", 0, 0.5, 0.1229], ["Ni", "4i", 0, 0.5, 0.3684], ["Ag", "1b", 0, 0, 0.5]], "relaxed_in": "r²SCAN", "starting_structure": "a guess, made by putting other elements into a known structure and scaling its cell"}, "values": {"anisotropy_constant_MJ_per_m3": -0.056, "anisotropy_energy_meV_per_magnetic_atom": -0.0043, "easy_plane_at_right_angles_to": "c", "direction_is_clear_of_the_k_point_error": true, "field_that_turns_it_out_of_the_plane_T": 0.12, "spin_magnetisation_T": 1.19, "orbital_moments_μB": {"spins along c": {"Mn1": 0.013, "Mn2": 0.013, "Ni1": 0.038, "Ni2": 0.058, "Ni3": 0.04, "Ni4": 0.038, "Ni5": 0.043, "Ag": 0.008}, "spins along a": {"Mn1": 0.012, "Mn2": 0.013, "Ni1": 0.04, "Ni2": 0.05, "Ni3": 0.039, "Ni4": 0.037, "Ni5": 0.046, "Ag": 0.003}}}, "ground_state": {"method": "r²SCAN", "program": "dft", "energy_above_hull_meV_per_atom": 72, "magnetic_order": "ferromagnetic"}, "notes_on_the_results": {"notes": ["Spin–orbit coupling is added to the collinear state by second variation. In r²SCAN the spin moments within atomic spheres are Mn1 3.55, Mn2 3.55, Ni1 0.76, Ni2 0.65, Ni3 0.77, Ni4 0.76, Ni5 0.70 μB. The magnetic atoms are taken to be those of Mn1, Mn2, Ni1, Ni2, Ni3, Ni4 and Ni5.", "The spins lie in the plane at right angles to c. Along c they cost 0.0043 meV per magnetic atom more, so K = −0.056 MJ/m³, to within about 0.016 from the k-points and how they are summed.", "In meV per magnetic atom, the energy along a less that along c is made of +0.0012 from spin–orbit coupling in second variation with smearing, +0.0007 from removing the smearing and −0.0061 from the dipolar fields between the atoms (without a sample's shape). Half the change in each element's spin–orbit energy is Mn −0.0025, Ni −0.0089, Ag +0.0131. That splits what two elements cause together equally between them, and would add up to the first part if second order were exact. The shares leave out what removing the smearing adds, so they are at best a rough guide to which element causes the anisotropy.", "Orbital moments are means over a site's atoms, projected on orthogonalised (Löwdin) atomic orbitals, in second variation, and positive where parallel to the atom's spin.", "As a magnet it has no easy axis, and so no magnetic hardness.", "The elements' parts nearly cancel, so second variation may be far off a self-consistent result.", "The dipolar part is summed over the spin density of the run without spin–orbit coupling. It leaves out each atom's field on itself, taking an atom to be all the points that lie nearest to it.", "In its projected form, r²SCAN sees the spin density only along the direction that is being tested, so a tilt of the spins away from that direction has no exchange field.", "The finest k-mesh has 2,904 points. The directions' energies are summed on it by tetrahedra, which have no smearing but converge more slowly with the k-mesh. The density, the spin and orbital moments and the elements' shares have a Gaussian smearing of 0.1 eV. The PAW data and the cutoff, of 528 eV, are the defaults of the DFT code."]}, "run_times": {"this_property": ["r²SCAN single point (16 atoms, 363 k-points, spin-polarised): 48 s on 8 vCPUs (Intel Xeon).", "NumPy and SciPy, dipolar sum over the spin density: 10 s on 8 vCPUs (Intel Xeon).", "r²SCAN single point with force-theorem magnetic anisotropy, continued from the converged state (16 atoms, 363 k-points, 2,904-point k-mesh for the non-self-consistent bands, spin-polarised): 14 min on 8 vCPUs (Intel Xeon).", "Together these used 2.0 vCPU-hours."]}}